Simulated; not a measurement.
{"formula": "SrScO(BO3)", "space_group": "Pnma", "property": "infrared spectrum", "method": {"name": "r²SCAN, from the harmonic vibrations at Γ and the Born charges", "program": "dft", "known_error": "In our tests of r²SCAN on 200 measured infrared and Raman lines of 41 crystals, half of the frequencies were within 1.6% and nine in ten within 7%, soft ones worst, but no intensity was compared with a measurement."}, "notes": ["By symmetry, the optical modes are 14Ag + 7B1g + 14B2g + 7B3g, seen in Raman spectra alone; 13B1u + 6B2u + 13B3u, seen in infrared spectra alone; and 7Au, seen in neither.", "Only a few kinds of bond are examined in naming a mode's motion, so it may also stretch others.", "The lines are at their harmonic, transverse frequencies. Stability away from Γ wasn't calculated. Intensities are areas, averaged over directions and for a mole of the formula as it's written. A relative one has the largest as 100, and is null where symmetry forbids the line. Brackets give the direction of the field that is absorbed. Only the main shares of the kinetic energy are given.", "The remaining notes are on the crystal's structure and ground state.", "The gap in r²SCAN is typically 20 to 30% too narrow, by our tests."], "caution": "Some of these results are doubtful; see the notes after them.", "values": {"infrared_active_lines": 32, "strongest_line_cm-1": 1259, "its_intensity_km_per_mol": 1317, "total_intensity_km_per_mol": 6179, "highest_polar_longitudinal_frequency_cm-1": 1362, "lines": [{"frequency_cm-1": 59, "symmetry": "Au", "relative_intensity": null, "raman_active": false, "kinetic_energy": "Sr 57%, O 27%, Sc 16%"}, {"frequency_cm-1": 75, "symmetry": "B1g", "relative_intensity": null, "raman_active": true, "kinetic_energy": "Sr 79%, O 19%"}, {"frequency_cm-1": 77, "symmetry": "Au", "relative_intensity": null, "raman_active": false, "kinetic_energy": "Sc 47%, O 31%, Sr 22%"}, {"frequency_cm-1": 82, "symmetry": "B3g", "relative_intensity": null, "raman_active": true, "kinetic_energy": "Sr 80%, O 19%"}, {"frequency_cm-1": 97, "symmetry": "B1u (∥ c)", "relative_intensity": 0, "raman_active": false, "kinetic_energy": "Sr 36%, O 34%, Sc 30%"}, {"frequency_cm-1": 102, "symmetry": "B2u (∥ b)", "relative_intensity": 0, "raman_active": false, "kinetic_energy": "Sc 43%, Sr 37%, O 20%"}, {"frequency_cm-1": 108, "symmetry": "B3u (∥ a)", "relative_intensity": 0, "raman_active": false, "kinetic_energy": "Sr 79%"}, {"frequency_cm-1": 136, "symmetry": "Ag", "relative_intensity": null, "raman_active": true, "kinetic_energy": "Sr 40%, Sc 37%, O 19%"}, {"frequency_cm-1": 142, "symmetry": "Ag", "relative_intensity": null, "raman_active": true, "kinetic_energy": "Sr 81%"}, {"frequency_cm-1": 144, "symmetry": "Ag", "relative_intensity": null, "raman_active": true, "kinetic_energy": "Sr 44%, O 25%, Sc 25%"}, {"frequency_cm-1": 146, "symmetry": "B2g", "relative_intensity": null, "raman_active": true, "kinetic_energy": "Sr 59%, Sc 23%, O 16%"}, {"frequency_cm-1": 160, "symmetry": "B2g", "relative_intensity": null, "raman_active": true, "kinetic_energy": "Sr 95%"}, {"frequency_cm-1": 167, "symmetry": "B2u (∥ b)", "relative_intensity": 35, "raman_active": false, "kinetic_energy": "O 68%, Sc 22%", "motion": "stretches Sc–O"}, {"frequency_cm-1": 169, "symmetry": "B3g", "relative_intensity": null, "raman_active": true, "kinetic_energy": "O 80%", "motion": "shifts BO₃ groups"}, {"frequency_cm-1": 177, "symmetry": "Au", "relative_intensity": null, "raman_active": false, "kinetic_energy": "O 72%, Sc 24%", "motion": "turns BO₃ groups"}, {"frequency_cm-1": 179, "symmetry": "B1u (∥ c)", "relative_intensity": 0, "raman_active": false, "kinetic_energy": "Sr 36%, O 30%, Sc 28%"}, {"frequency_cm-1": 180, "symmetry": "B1g", "relative_intensity": null, "raman_active": true, "kinetic_energy": "O 83%", "motion": "turns BO₃ groups"}, {"frequency_cm-1": 190, "symmetry": "B3g", "relative_intensity": null, "raman_active": true, "kinetic_energy": "Sc 94%", "motion": "stretches Sc–O"}, {"frequency_cm-1": 191, "symmetry": "B3u (∥ a)", "relative_intensity": 0, "raman_active": false, "kinetic_energy": "Sc 37%, Sr 34%, O 25%"}, {"frequency_cm-1": 192, "symmetry": "B1g", "relative_intensity": null, "raman_active": true, "kinetic_energy": "Sc 87%", "motion": "stretches Sc–O"}, {"frequency_cm-1": 200, "symmetry": "B3u (∥ a)", "relative_intensity": 1, "raman_active": false, "kinetic_energy": "O 61%, Sc 30%"}, {"frequency_cm-1": 201, "symmetry": "B1u (∥ c)", "relative_intensity": 2, "raman_active": false, "kinetic_energy": "Sr 50%, O 27%, Sc 22%"}, {"frequency_cm-1": 212, "symmetry": "B1u (∥ c)", "relative_intensity": 21, "raman_active": false, "kinetic_energy": "O 61%, Sr 31%"}, {"frequency_cm-1": 227, "symmetry": "Ag", "relative_intensity": null, "raman_active": true, "kinetic_energy": "O 65%, Sr 21%", "motion": "shifts BO₃ groups"}, {"frequency_cm-1": 227, "symmetry": "B2g", "relative_intensity": null, "raman_active": true, "kinetic_energy": "Sr 37%, O 31%, Sc 30%"}, {"frequency_cm-1": 234, "symmetry": "Au", "relative_intensity": null, "raman_active": false, "kinetic_energy": "O 84%, B 15%", "motion": "shifts BO₃ groups"}, {"frequency_cm-1": 238, "symmetry": "B1g", "relative_intensity": null, "raman_active": true, "kinetic_energy": "O 78%"}, {"frequency_cm-1": 242, "symmetry": "Ag", "relative_intensity": null, "raman_active": true, "kinetic_energy": "O 87%", "motion": "turns BO₃ groups"}, {"frequency_cm-1": 244, "symmetry": "B2u (∥ b)", "relative_intensity": 10, "raman_active": false, "kinetic_energy": "O 76%, Sr 18%"}, {"frequency_cm-1": 245, "symmetry": "Au", "relative_intensity": null, "raman_active": false, "kinetic_energy": "O 79%, Sr 20%", "motion": "turns BO₃ groups"}, {"frequency_cm-1": 249, "symmetry": "B2u (∥ b)", "relative_intensity": 0, "raman_active": false, "kinetic_energy": "O 99%", "motion": "turns BO₃ groups"}, {"frequency_cm-1": 250, "symmetry": "B3g", "relative_intensity": null, "raman_active": true, "kinetic_energy": "O 94%", "motion": "turns BO₃ groups"}, {"frequency_cm-1": 252, "symmetry": "B3u (∥ a)", "relative_intensity": 10, "raman_active": false, "kinetic_energy": "O 44%, Sr 32%, Sc 19%"}, {"frequency_cm-1": 255, "symmetry": "B2g", "relative_intensity": null, "raman_active": true, "kinetic_energy": "O 64%, Sc 30%"}, {"frequency_cm-1": 259, "symmetry": "B3g", "relative_intensity": null, "raman_active": true, "kinetic_energy": "O 83%", "motion": "turns BO₃ groups"}, {"frequency_cm-1": 261, "symmetry": "B1g", "relative_intensity": null, "raman_active": true, "kinetic_energy": "O 90%", "motion": "turns BO₃ groups"}, {"frequency_cm-1": 273, "symmetry": "B1u (∥ c)", "relative_intensity": 0, "raman_active": false, "kinetic_energy": "O 65%, Sc 31%"}, {"frequency_cm-1": 283, "symmetry": "B3u (∥ a)", "relative_intensity": 16, "raman_active": false, "kinetic_energy": "O 75%, Sc 18%"}, {"frequency_cm-1": 285, "symmetry": "B2g", "relative_intensity": null, "raman_active": true, "kinetic_energy": "O 78%", "motion": "shifts BO₃ groups"}, {"frequency_cm-1": 291, "symmetry": "B2g", "relative_intensity": null, "raman_active": true, "kinetic_energy": "O 54%, Sc 32%"}, {"frequency_cm-1": 301, "symmetry": "Ag", "relative_intensity": null, "raman_active": true, "kinetic_energy": "O 59%, Sc 26%", "motion": "stretches Sc–O"}, {"frequency_cm-1": 319, "symmetry": "B3u (∥ a)", "relative_intensity": 27, "raman_active": false, "kinetic_energy": "O 68%, Sc 21%", "motion": "shifts BO₃ groups"}, {"frequency_cm-1": 339, "symmetry": "B1u (∥ c)", "relative_intensity": 13, "raman_active": false, "kinetic_energy": "O 66%, Sc 24%", "motion": "stretches Sc–O"}, {"frequency_cm-1": 364, "symmetry": "B2u (∥ b)", "relative_intensity": 45, "raman_active": false, "kinetic_energy": "O 86%", "motion": "stretches Sc–O"}, {"frequency_cm-1": 365, "symmetry": "Ag", "relative_intensity": null, "raman_active": true, "kinetic_energy": "O 62%, Sc 36%", "motion": "stretches Sc–O"}, {"frequency_cm-1": 365, "symmetry": "Au", "relative_intensity": null, "raman_active": false, "kinetic_energy": "O 87%", "motion": "stretches Sc–O"}, {"frequency_cm-1": 401, "symmetry": "B2g", "relative_intensity": null, "raman_active": true, "kinetic_energy": "O 93%", "motion": "stretches Sc–O"}, {"frequency_cm-1": 420, "symmetry": "B3g", "relative_intensity": null, "raman_active": true, "kinetic_energy": "O 98%", "motion": "stretches Sc–O"}, {"frequency_cm-1": 420, "symmetry": "B1g", "relative_intensity": null, "raman_active": true, "kinetic_energy": "O 98%", "motion": "stretches Sc–O"}, {"frequency_cm-1": 437, "symmetry": "B2g", "relative_intensity": null, "raman_active": true, "kinetic_energy": "Sc 63%, O 28%", "motion": "stretches Sc–O"}, {"frequency_cm-1": 439, "symmetry": "Ag", "relative_intensity": null, "raman_active": true, "kinetic_energy": "Sc 54%, O 45%", "motion": "stretches Sc–O"}, {"frequency_cm-1": 473, "symmetry": "B1u (∥ c)", "relative_intensity": 35, "raman_active": false, "kinetic_energy": "O 79%, Sc 18%", "motion": "stretches Sc–O"}, {"frequency_cm-1": 496, "symmetry": "B3u (∥ a)", "relative_intensity": 22, "raman_active": false, "kinetic_energy": "O 83%", "motion": "stretches Sc–O"}, {"frequency_cm-1": 501, "symmetry": "B3u (∥ a)", "relative_intensity": 4, "raman_active": false, "kinetic_energy": "O 73%, Sc 21%", "motion": "stretches Sc–O"}, {"frequency_cm-1": 522, "symmetry": "Ag", "relative_intensity": null, "raman_active": true, "kinetic_energy": "O 99%", "motion": "stretches Sc–O"}, {"frequency_cm-1": 526, "symmetry": "B2g", "relative_intensity": null, "raman_active": true, "kinetic_energy": "O 98%", "motion": "stretches Sc–O"}, {"frequency_cm-1": 553, "symmetry": "B1u (∥ c)", "relative_intensity": 0, "raman_active": false, "kinetic_energy": "O 78%, Sc 19%", "motion": "stretches Sc–O"}, {"frequency_cm-1": 605, "symmetry": "B3u (∥ a)", "relative_intensity": 0, "raman_active": false, "kinetic_energy": "O 92%", "motion": "bends BO₃ groups"}, {"frequency_cm-1": 606, "symmetry": "B2g", "relative_intensity": null, "raman_active": true, "kinetic_energy": "O 90%", "motion": "bends BO₃ groups"}, {"frequency_cm-1": 608, "symmetry": "Ag", "relative_intensity": null, "raman_active": true, "kinetic_energy": "O 91%", "motion": "bends BO₃ groups"}, {"frequency_cm-1": 611, "symmetry": "B1u (∥ c)", "relative_intensity": 0, "raman_active": false, "kinetic_energy": "O 90%", "motion": "bends BO₃ groups"}, {"frequency_cm-1": 624, "symmetry": "B2g", "relative_intensity": null, "raman_active": true, "kinetic_energy": "O 90%", "motion": "bends BO₃ groups"}, {"frequency_cm-1": 626, "symmetry": "Ag", "relative_intensity": null, "raman_active": true, "kinetic_energy": "O 88%", "motion": "bends BO₃ groups"}, {"frequency_cm-1": 632, "symmetry": "B3u (∥ a)", "relative_intensity": 0, "raman_active": false, "kinetic_energy": "O 89%", "motion": "bends BO₃ groups"}, {"frequency_cm-1": 634, "symmetry": "B1u (∥ c)", "relative_intensity": 0, "raman_active": false, "kinetic_energy": "O 89%", "motion": "bends BO₃ groups"}, {"frequency_cm-1": 719, "symmetry": "Au", "relative_intensity": null, "raman_active": false, "kinetic_energy": "B 80%, O 20%", "motion": "bends BO₃ groups"}, {"frequency_cm-1": 719, "symmetry": "B1g", "relative_intensity": null, "raman_active": true, "kinetic_energy": "B 80%, O 20%", "motion": "bends BO₃ groups"}, {"frequency_cm-1": 719, "symmetry": "B3g", "relative_intensity": null, "raman_active": true, "kinetic_energy": "B 80%, O 20%", "motion": "bends BO₃ groups"}, {"frequency_cm-1": 720, "symmetry": "B2u (∥ b)", "relative_intensity": 13, "raman_active": false, "kinetic_energy": "B 80%, O 20%", "motion": "bends BO₃ groups"}, {"frequency_cm-1": 943, "symmetry": "B2g", "relative_intensity": null, "raman_active": true, "kinetic_energy": "O 99%", "motion": "stretches B–O symmetrically"}, {"frequency_cm-1": 944, "symmetry": "B3u (∥ a)", "relative_intensity": 1, "raman_active": false, "kinetic_energy": "O 99%", "motion": "stretches B–O symmetrically"}, {"frequency_cm-1": 944, "symmetry": "Ag", "relative_intensity": null, "raman_active": true, "kinetic_energy": "O 99%", "motion": "stretches B–O symmetrically"}, {"frequency_cm-1": 944, "symmetry": "B1u (∥ c)", "relative_intensity": 0, "raman_active": false, "kinetic_energy": "O 99%", "motion": "stretches B–O symmetrically"}, {"frequency_cm-1": 1191, "symmetry": "B1u (∥ c)", "relative_intensity": 92, "raman_active": false, "kinetic_energy": "B 76%, O 24%", "motion": "stretches B–O antisymmetrically"}, {"frequency_cm-1": 1198, "symmetry": "Ag", "relative_intensity": null, "raman_active": true, "kinetic_energy": "B 76%, O 24%", "motion": "stretches B–O antisymmetrically"}, {"frequency_cm-1": 1259, "symmetry": "B3u (∥ a)", "relative_intensity": 100, "raman_active": false, "kinetic_energy": "B 72%, O 28%", "motion": "stretches B–O antisymmetrically"}, {"frequency_cm-1": 1288, "symmetry": "B3u (∥ a)", "relative_intensity": 5, "raman_active": false, "kinetic_energy": "B 74%, O 26%", "motion": "stretches B–O antisymmetrically"}, {"frequency_cm-1": 1295, "symmetry": "B2g", "relative_intensity": null, "raman_active": true, "kinetic_energy": "B 71%, O 28%", "motion": "stretches B–O antisymmetrically"}, {"frequency_cm-1": 1318, "symmetry": "Ag", "relative_intensity": null, "raman_active": true, "kinetic_energy": "B 73%, O 27%", "motion": "stretches B–O antisymmetrically"}, {"frequency_cm-1": 1326, "symmetry": "B1u (∥ c)", "relative_intensity": 15, "raman_active": false, "kinetic_energy": "B 72%, O 28%", "motion": "stretches B–O antisymmetrically"}, {"frequency_cm-1": 1376, "symmetry": "B2g", "relative_intensity": null, "raman_active": true, "kinetic_energy": "B 71%, O 28%", "motion": "stretches B–O antisymmetrically"}]}, "structure": {"cell": {"a": 10.746, "b": 3.389, "c": 9.623}, "sites": [["Sr", "4c", 0.0913, 0.25, 0.1544], ["Sc", "4c", 0.11, 0.25, 0.5596], ["B", "4c", 0.1954, 0.25, 0.8595], ["O", "4c", -0.007, 0.25, 0.3878], ["O", "4c", 0.0704, 0.25, 0.8845], ["O", "4c", 0.2435, 0.25, 0.7264], ["O", "4c", 0.2759, 0.25, 0.9734]], "relaxed_in": "r²SCAN", "starting_structure": "a guess, made by putting other elements into a known structure and scaling its cell"}, "ground_state": {"method": "r²SCAN", "program": "dft", "energy_above_hull_meV_per_atom": 31, "magnetic_order": "none"}, "notes_on_the_results": {"notes": ["The second strongest line, at 1191 cm⁻¹, is 92% as strong as the strongest, so a small error could make them change places.", "The Born charges, as means over directions and each element's atoms, are 2.53 for Sr, 3.65 for Sc, 2.16 for B and −2.08 for O. A line's dipole needn't follow from the mean Born charges, since their principal values run from 2.83 to 4.35 for Sc, from 0.51 to 3.16 for B and from −2.96 to −1.23 for O."]}, "run_times": {"this_property": ["r²SCAN DFPT Γ-point phonons, permittivity and Born charges with their ground state (28 atoms, 32 k-points, further k-points of its own for the field's response): 58 s on 16 vCPUs (AMD EPYC)."]}}